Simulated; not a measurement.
{"material": "Im-3m Nb(110) on P2₁/m HfS₃(001)", "family": "metals on semiconductors and insulators", "design": {"substrate": "HfS3", "film": "Nb", "fit": 1}, "method": "One abrupt interface between two stoichiometric slabs in vacuum, at 0 K, with the film strained to the substrate. Indices are on the axes of each space group's standard setting. Each crystal was relaxed beforehand in r²SCAN+rVV10 in VASP. The learned potential PET-MAD ranked its faces and endings, and with D3 chose the arrangement, and but for magnetic metals and some other magnets set the film's thinning and inner displacements and each slab's far face, which DFT holds as they are. r²SCAN+rVV10 in our DFT code (PAW, 480 eV, dipole correction) relaxed up to 6 Å on each side of the interface, and the same atoms of each slab alone, for up to three pairs of endings. The values are those of the pair with the highest work of separation less the cost of its two cuts, which is the potential's less what the bare slabs gain in DFT. Band edges are those of the unstrained bulk crystals in HSE06, plus any spin–orbit shift from r²SCAN in VASP, lined up by the atoms' potentials in each slab's middle, and followed to the interface along any field there.", "check_against_measurements": {"summary": "The barriers were compared with published measurements on 249 pairs, whatever face was measured and with a pair's two barriers related by its measured gap, and were 0.45 eV off for electrons and 0.53 for holes (root mean square), with the largest misses on wide gaps. Their differences between two substrates under one metal beat predicting none, though for electrons only narrowly without the gaps of over 5 eV, but those between two metals on one substrate didn't: they were 0.44 eV off against 0.38, though 70% of those measured at 0.2 eV or more had the right sign. The works were compared with those of 62 pairs, mostly from liquid drops on ceramics or glass and then raised by 28% (the median by which the solid metals' calculated surface energies exceed their liquids' measured surface tensions), and were 0.76 J/m² too high on average, most of all on nitrides, SiC and diamond, and their differences were worse than predicting none (1.04 against 0.54 J/m²). The dipole is unchecked. Where two metals' barriers were calculated to differ by 0.65 eV or more, the measured difference was typically a third of that, so a ranking of metals is the calculation's, and may not hold in real contacts. The 25 electron barriers that were calculated at 0.6 eV or less, with 1.5 eV or more for holes, were 0.5 eV too low on average. About a fifth of the library was added after this comparison: most of its magnets, ordered alloys and semimetals, every crystal of over 24 atoms, and those with Pr, Nd or a noble gas. Eleven electron barriers with those metals, seven of them Cr's, were then 0.77 eV off, or 0.43 without Cr on BN, which was 2.2 eV too low. Three more were stopped unfinished.", "properties": {"electron barrier": {"bar": "missed, with an error in a change of substrate of 0.63 eV, against a bar of 0.40 and 1.31 for predicting no change", "least_change_taken_as_resolved": "0.65 eV"}, "hole barrier": {"bar": "missed, with an error in a change of substrate of 0.80 eV, against a bar of 0.40 and 1.71 for predicting no change", "least_change_taken_as_resolved": "0.8 eV"}}, "failed": {"a barrier's change between two metals on one substrate": "an error of 0.44 eV, against a bar of 0.40 and 0.38 for predicting no change", "work of separation": "an error in a change of 1.04 J/m², against a bar of 0.45 and 0.54 for predicting no change"}}, "known_limit": "Against measurements of liquid metals on crystals with a gap, this method's works of separation did worse than predicting no change. They are those of ideal, clean faces, and can be many times the measured ones, above all on diamond, SiC and nitrides.", "warnings": ["Nothing tests how far the two crystals would react in time, or whether this interface could be grown. Other faces, endings or oxygen contents can give very different values."], "caution": "Some of these results are doubtful; see the notes after them.", "substrate": {"formula": "HfS3", "space_group": "P2_1/m", "lattice_lengths_A": [5.096, 3.591, 8.996], "face": "(001)", "cells_in_the_ending": 1, "outer_planes_before_relaxing": "S₂, Hf at 1.6 Å, S at 2.5 Å", "on_the_relaxed_bare_face": "each element's outermost atom lies at a depth of 0.0 Å for S and 1.6 Å for Hf", "hse06_gap_eV": 1.94, "r2scan_rvv10_gap_without_spin_orbit_coupling_eV": 1.41, "spin_orbit_coupling_included": true, "bare_ionisation_energy_eV": 6.54, "bare_electron_affinity_eV": 4.6}, "film": {"formula": "Nb", "space_group": "Im-3m", "lattice_lengths_A": [3.294, 3.294, 3.294], "face": "(110)", "cells_in_the_ending": 1, "outer_planes_before_relaxing": "Nb, Nb at 2.3 Å", "note": "The lattice lengths are the unstrained crystal's, and the bare levels the strained film's.", "bare_work_function_eV": 4.6}, "fit": "9 cells of Nb(110) on 4 of HfS₃(001), with [1-11] along [1-20], in 73.2 Å² and 141 atoms; the film is strained by +3.1% and +2.8% in the plane and −4.3% along its normal", "values": {"electron_barrier_eV": 0.02, "hole_barrier_eV": 1.92, "work_of_separation_J_per_m2": 3.45, "shortest_distance_across_A": 2.35, "interface_dipole_eV": -0.02}, "standard_errors": {"electron_barrier_eV": 0.2, "hole_barrier_eV": 0.2, "interface_dipole_eV": 0.2}, "definitions": {"electron_barrier_eV": "The substrate's conduction edge less the Fermi level.", "hole_barrier_eV": "The Fermi level less the substrate's valence edge.", "work_of_separation_J_per_m2": "The energy to part the interface into two relaxed slabs, with the film still strained.", "shortest_distance_across_A": "The shortest distance between an atom of the substrate and one of the film.", "interface_dipole_eV": "How far joining raises the film's levels against the substrate's, from where a common vacuum level puts them.", "standard_errors": "Rough allowances for tied endings, a field in a slab, charge in r²SCAN's bands or a semimetal's gap on the k-mesh. They aren't statistical, and leave out the method's own error."}, "search": ["the learned potential PET-MAD, with D3's dispersion, relaxed 32 placings, and has a work of separation of 3.67 J/m² for this one", "HfS₃ ends, before relaxing and in one cell of its face, in S₂, Hf at 1.6 Å, S at 2.5 Å"], "other_endings": [], "bonding": "shortest distance across 2.35 Å (Nb–S, the film's atom first); contacts within 1.17 times their covalent radii and 0.7 Å of both atoms' shortest: Nb–S 31.4 per nm² at 2.35–2.83 Å", "structure": {"cell_A": [[7.182, 5.096, 0.0], [-7.182, 5.096, 0.0], [0.0, 0.0, 48.0]], "symbols": "S S Hf S S Hf S S S S Hf S S Hf S S S S Hf S S Hf S S S S Hf S S Hf S S S S Hf S S Hf S S S S Hf S S Hf S S S S Hf S S Hf S S S S Hf S S Hf S S S S Hf S S Hf S S S S Hf S S Hf S S S S Hf S S Hf S S S S Hf S S Hf S S Nb Nb Nb Nb Nb Nb Nb Nb Nb Nb Nb Nb Nb Nb Nb Nb Nb Nb Nb Nb Nb Nb Nb Nb Nb Nb Nb Nb Nb Nb Nb Nb Nb Nb Nb Nb Nb Nb Nb Nb Nb Nb Nb Nb Nb", "substrate_atoms": 96, "positions_from_the_learned_potential_A": [[4.49, 4.94, 6.66], [-2.7, 7.01, 6.67], [-0.9, 5.97, 8.22], [-0.9, 8.52, 9.12], [-2.69, 5.97, 10.07], [4.49, 3.42, 10.96], [-0.9, 7.48, 12.51], [-0.9, 9.55, 12.52], [-2.69, 6.12, 15.57], [-2.69, 8.19, 15.58], [-0.9, 7.15, 17.13], [6.28, 4.6, 18.03], [-2.69, 7.15, 18.98], [4.49, 4.6, 19.88], [-0.9, 8.65, 21.43], [-0.9, 5.63, 21.44], [-2.69, 7.3, 24.49], [4.49, 4.28, 24.5], [-0.9, 8.33, 26.05], [-0.87, 5.75, 26.95], [4.47, 3.25, 27.95], [-2.66, 5.66, 28.75], [4.16, 4.62, 30.96], [-0.88, 6.7, 30.06], [0.9, 4.94, 6.66], [0.89, 1.92, 6.67], [-4.49, 5.97, 8.22], [2.69, 3.43, 9.12], [0.9, 0.87, 10.07], [0.9, 3.42, 10.96], [2.69, 2.38, 12.51], [2.69, 4.45, 12.52], [0.9, 1.02, 15.57], [0.9, 3.1, 15.58], [2.69, 2.05, 17.13], [2.69, 4.6, 18.03], [0.9, 2.05, 18.98], [0.9, 4.6, 19.88], [2.69, 3.56, 21.43], [-4.49, 5.63, 21.44], [0.9, 2.2, 24.49], [0.9, 4.28, 24.5], [2.69, 3.23, 26.05], [-4.51, 5.77, 27.0], [0.9, 3.19, 27.88], [-6.36, 5.61, 28.81], [1.26, 4.07, 30.71], [-4.52, 6.17, 30.52], [-6.28, 4.94, 6.66], [0.89, 7.01, 6.67], [2.69, 5.97, 8.22], [-4.49, 3.43, 9.12], [0.9, 5.97, 10.07], [0.9, 8.52, 10.96], [2.69, 7.48, 12.51], [-4.49, 4.45, 12.52], [0.9, 6.12, 15.57], [0.9, 8.19, 15.58], [2.69, 7.15, 17.13], [-4.49, 4.6, 18.03], [0.9, 7.15, 18.98], [-6.28, 4.6, 19.88], [-4.49, 3.56, 21.43], [2.69, 5.63, 21.44], [0.9, 7.3, 24.49], [0.9, 9.37, 24.5], [-4.49, 3.23, 26.05], [2.73, 5.79, 26.98], [0.92, 8.3, 27.89], [0.96, 5.68, 28.78], [0.11, 9.23, 30.82], [2.6, 7.13, 30.41], [-2.69, 4.94, 6.66], [-2.7, 1.92, 6.67], [-0.9, 0.88, 8.22], [-0.9, 3.43, 9.12], [4.49, 5.97, 10.07], [-2.69, 3.42, 10.96], [-0.9, 2.38, 12.51], [-0.9, 4.45, 12.52], [4.49, 6.12, 15.57], [-2.69, 3.1, 15.58], [-0.9, 2.05, 17.13], [-0.9, 4.6, 18.03], [-2.69, 2.05, 18.98], [-2.69, 4.6, 19.88], [-0.9, 3.56, 21.43], [6.28, 5.63, 21.44], [-2.69, 2.2, 24.49], [-2.69, 4.28, 24.5], [-0.9, 3.23, 26.05], [-0.92, 0.67, 26.97], [-2.69, 3.22, 27.93], [4.5, 5.83, 28.79], [-2.11, 4.21, 30.94], [-0.78, 1.77, 30.28], [3.03, 2.58, 41.34], [-2.56, 7.1, 39.21], [3.03, 2.57, 36.94], [-2.61, 7.11, 34.72], [2.91, 2.78, 32.35], [5.42, 4.28, 41.34], [-0.16, 8.8, 39.21], [5.42, 4.27, 36.94], [-0.07, 8.76, 34.8], [5.64, 4.08, 32.71], [0.63, 0.88, 41.34], [-4.95, 5.4, 39.21], [0.64, 0.87, 36.94], [-5.02, 5.46, 34.75], [0.62, 0.92, 32.3], [-0.96, 6.54, 41.34], [0.64, 5.97, 39.21], [-0.96, 6.53, 36.94], [0.64, 5.94, 34.71], [-1.0, 6.42, 32.5], [1.43, 8.24, 41.34], [3.03, 7.67, 39.21], [1.43, 8.23, 36.94], [3.08, 7.66, 34.67], [1.52, 8.19, 32.45], [-3.36, 4.84, 41.34], [-1.76, 4.27, 39.21], [-3.35, 4.83, 36.94], [-1.8, 4.26, 34.76], [-3.57, 4.97, 32.61], [-0.16, 3.71, 41.34], [1.43, 3.14, 39.21], [-0.16, 3.7, 36.94], [1.41, 3.16, 34.67], [-0.28, 3.69, 32.48], [2.23, 5.41, 41.34], [3.83, 4.84, 39.21], [2.23, 5.4, 36.94], [3.83, 4.84, 34.74], [2.25, 5.47, 32.44], [-2.56, 2.01, 41.34], [-0.96, 1.44, 39.21], [-2.56, 2.0, 36.94], [-0.98, 1.42, 34.62], [-2.59, 1.92, 32.11]], "relaxed_positions_A": [[4.49, 4.94, 6.66], [-2.7, 7.01, 6.67], [-0.9, 5.97, 8.22], [-0.9, 8.52, 9.12], [-2.69, 5.97, 10.07], [4.49, 3.42, 10.96], [-0.9, 7.48, 12.51], [-0.9, 9.55, 12.52], [-2.69, 6.12, 15.57], [-2.69, 8.19, 15.58], [-0.9, 7.15, 17.13], [6.28, 4.6, 18.03], [-2.69, 7.15, 18.98], [4.49, 4.6, 19.88], [-0.9, 8.65, 21.43], [-0.9, 5.63, 21.44], [-2.69, 7.3, 24.49], [4.49, 4.28, 24.5], [-0.9, 8.33, 26.05], [-0.85, 5.75, 26.96], [4.46, 3.24, 27.94], [-2.66, 5.67, 28.76], [4.16, 4.59, 31.0], [-0.9, 6.76, 30.05], [0.9, 4.94, 6.66], [0.89, 1.92, 6.67], [-4.49, 5.97, 8.22], [2.69, 3.43, 9.12], [0.9, 0.87, 10.07], [0.9, 3.42, 10.96], [2.69, 2.38, 12.51], [2.69, 4.45, 12.52], [0.9, 1.02, 15.57], [0.9, 3.1, 15.58], [2.69, 2.05, 17.13], [2.69, 4.6, 18.03], [0.9, 2.05, 18.98], [0.9, 4.6, 19.88], [2.69, 3.56, 21.43], [-4.49, 5.63, 21.44], [0.9, 2.2, 24.49], [0.9, 4.28, 24.5], [2.69, 3.23, 26.05], [-4.51, 5.77, 26.98], [0.9, 3.19, 27.88], [-6.39, 5.62, 28.81], [1.27, 4.04, 30.73], [-4.52, 6.19, 30.48], [-6.28, 4.94, 6.66], [0.89, 7.01, 6.67], [2.69, 5.97, 8.22], [-4.49, 3.43, 9.12], [0.9, 5.97, 10.07], [0.9, 8.52, 10.96], [2.69, 7.48, 12.51], [-4.49, 4.45, 12.52], [0.9, 6.12, 15.57], [0.9, 8.19, 15.58], [2.69, 7.15, 17.13], [-4.49, 4.6, 18.03], [0.9, 7.15, 18.98], [-6.28, 4.6, 19.88], [-4.49, 3.56, 21.43], [2.69, 5.63, 21.44], [0.9, 7.3, 24.49], [0.9, 9.37, 24.5], [-4.49, 3.23, 26.05], [2.7, 5.79, 26.97], [0.93, 8.3, 27.89], [0.98, 5.71, 28.86], [0.14, 9.22, 30.82], [2.64, 7.12, 30.4], [-2.69, 4.94, 6.66], [-2.7, 1.92, 6.67], [-0.9, 0.88, 8.22], [-0.9, 3.43, 9.12], [4.49, 5.97, 10.07], [-2.69, 3.42, 10.96], [-0.9, 2.38, 12.51], [-0.9, 4.45, 12.52], [4.49, 6.12, 15.57], [-2.69, 3.1, 15.58], [-0.9, 2.05, 17.13], [-0.9, 4.6, 18.03], [-2.69, 2.05, 18.98], [-2.69, 4.6, 19.88], [-0.9, 3.56, 21.43], [6.28, 5.63, 21.44], [-2.69, 2.2, 24.49], [-2.69, 4.28, 24.5], [-0.9, 3.23, 26.05], [-0.94, 0.67, 26.95], [-2.71, 3.23, 27.92], [4.47, 5.85, 28.82], [-2.04, 4.27, 30.99], [-0.84, 1.75, 30.23], [3.05, 2.58, 41.35], [-2.54, 7.1, 39.21], [3.05, 2.57, 36.95], [-2.57, 7.1, 34.71], [2.9, 2.8, 32.36], [5.44, 4.27, 41.35], [-0.14, 8.8, 39.21], [5.44, 4.27, 36.95], [-0.06, 8.77, 34.82], [5.71, 4.08, 32.69], [0.65, 0.88, 41.35], [-4.93, 5.4, 39.21], [0.66, 0.87, 36.95], [-5.0, 5.44, 34.79], [0.62, 0.95, 32.26], [-0.94, 6.54, 41.35], [0.66, 5.97, 39.21], [-0.94, 6.53, 36.95], [0.66, 5.94, 34.76], [-0.94, 6.38, 32.52], [1.45, 8.24, 41.35], [3.05, 7.67, 39.21], [1.45, 8.23, 36.95], [3.09, 7.66, 34.72], [1.57, 8.18, 32.45], [-3.34, 4.84, 41.35], [-1.74, 4.27, 39.21], [-3.33, 4.83, 36.95], [-1.79, 4.25, 34.78], [-3.62, 4.97, 32.6], [-0.14, 3.71, 41.35], [1.45, 3.14, 39.21], [-0.14, 3.7, 36.95], [1.44, 3.15, 34.73], [-0.25, 3.75, 32.56], [2.25, 5.41, 41.35], [3.85, 4.84, 39.21], [2.25, 5.4, 36.95], [3.86, 4.85, 34.73], [2.27, 5.47, 32.46], [-2.54, 2.01, 41.35], [-0.94, 1.44, 39.21], [-2.54, 2.0, 36.95], [-0.97, 1.42, 34.66], [-2.56, 1.91, 32.12]], "largest_force_eV_per_A": 0.072}, "notes_on_the_results": {"warnings": ["The Fermi level has reached r²SCAN's own conduction band, whose carriers hold it back, so the barriers are less sure. The edges are read just behind the relaxed atoms.", "The joined cell has rearranged, moving an atom of S in HfS₃ by 2.7 Å, and another search could end elsewhere.", "The crystals have begun to react or mix, and the values include that. These atoms have lost at least half of their shortest bonds to their own crystal, and are bonded to the other: 8 S of HfS₃ (from S to Nb)."]}, "run_times": ["structure search with the learned potential PET-MAD and D3 (141 atoms): 365 s on 16 vCPUs (AMD EPYC).", "r²SCAN+rVV10 potentials and edges of a bulk crystal in our DFT code (8 atoms): 7 s on 16 vCPUs (Intel Xeon).", "HSE06 band edges of a bulk crystal in our DFT code (8 atoms): 13 s on 16 vCPUs (Intel Xeon).", "r²SCAN+rVV10 relaxation of a slab in our DFT code, 3 runs (45 to 141 atoms): 72 to 751 s each on 16 vCPUs (Intel Xeon).", "r²SCAN+rVV10 single point of a slab in our DFT code, 3 runs (45 to 141 atoms): 54 to 1,219 s each on 16 vCPUs (Intel Xeon)."]}